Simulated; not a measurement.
{"material": "P6₃mc BeO(0001)A on Pnma YFeO₃(110)", "family": "junctions of semiconductors and insulators", "design": {"substrate": "YFeO3", "film": "BeO", "fit": 1}, "method": "One abrupt interface between two stoichiometric slabs in vacuum, at 0 K, with the film strained to the substrate. Indices are on the axes of each space group's standard setting. Each crystal was relaxed beforehand in r²SCAN+rVV10 in VASP. The learned potential PET-MAD ranked its faces and endings, and with D3 chose the arrangement, and but for magnetic metals and some other magnets set the film's thinning and inner displacements and each slab's far face, which DFT holds as they are. r²SCAN+rVV10 in our DFT code (PAW, 480 eV, dipole correction) relaxed up to 6 Å on each side of the interface, and the same atoms of each slab alone, for up to three pairs of endings. The values are those of the pair with the highest work of separation less the cost of its two cuts, which is the potential's less what the bare slabs gain in DFT. Band edges are those of the unstrained bulk crystals in HSE06, plus any spin–orbit shift from r²SCAN in VASP, lined up by the atoms' potentials in each slab's middle, and followed to the interface along any field there.", "check_against_measurements": {"summary": "The valence offsets were compared with published measurements on 103 pairs, whatever face was measured, and the conduction offsets on 40, many of them derived from measured gaps. They were 0.91 and 0.93 eV off (root mean square). Half of the valence offsets were within 0.38 eV, but 19 missed by over 1 eV, and the worst by 3.9 eV. Sorted afterwards, those with a face that is said to be made neutral by a partly filled plane, or with a warning of a field, did no better than predicting no change, and those with a gap of over 6 eV were about 1.2 eV off. The work and the dipole are unchecked. About a fifth of the library was added after this comparison: most of its magnets, ordered alloys and semimetals, every crystal of over 24 atoms, and those with Pr, Nd or a noble gas.", "properties": {"valence offset": {"bar": "missed, with a mean error in a change of 0.92 eV, against a bar of 0.35 and 1.76 for predicting no change", "least_change_taken_as_resolved": "0.95 eV"}, "conduction offset": {"bar": "missed, with a mean error in a change of 0.70 eV, against a bar of 0.35 and 1.42 for predicting no change", "least_change_taken_as_resolved": "0.95 eV"}}}, "warnings": ["HSE06 can miss a magnet's gap by over 1 eV. It makes those of iron(III)'s and chromium(III)'s oxides too wide, and those of manganese(II)'s compounds too narrow.", "Nothing tests how far the two crystals would react in time, or whether this interface could be grown. Other faces, endings or oxygen contents can give very different values."], "caution": "Some of these results are doubtful; see the notes after them.", "substrate": {"formula": "YFeO3", "space_group": "Pnma", "lattice_lengths_A": [5.588, 7.568, 5.253], "face": "(110)", "cells_in_the_ending": 1, "outer_planes_before_relaxing": "O₂, YO at 0.6 Å, Fe₂ at 1.3 Å, YO at 2.0 Å (the cut goes through a plane of YO₃, and leaves it partly filled, with O₂)", "on_the_relaxed_bare_face": "each element's outermost atom lies at a depth of 0.0 Å for O, 0.5 Å for Y and 1.2 Å for Fe", "space_group_note": "The group is that without the spins. The cell was relaxed in a magnetic order of lower symmetry.", "hse06_gap_eV": 3.63, "r2scan_rvv10_gap_without_spin_orbit_coupling_eV": 1.64, "spin_orbit_coupling_included": false, "bare_ionisation_energy_eV": 7.04, "bare_electron_affinity_eV": 3.41}, "film": {"formula": "BeO", "space_group": "P6_3mc", "lattice_lengths_A": [2.689, 2.689, 4.366], "face": "(0001)A", "cells_in_the_ending": 4, "outer_planes_before_relaxing": "O, Be₄ at 1.7 Å, O₄ at 2.2 Å", "on_the_relaxed_bare_face": "each element's outermost atom lies at a depth of 0.0 Å for O and 1.0 Å for Be", "note": "The lattice lengths are the unstrained crystal's, and the bare levels the strained film's.", "hse06_gap_eV": 9.59, "r2scan_rvv10_gap_without_spin_orbit_coupling_eV": 8.51, "spin_orbit_coupling_included": false, "bare_ionisation_energy_eV": 9.9, "bare_electron_affinity_eV": 0.31}, "fit": "8 cells of BeO(0001)A on 1 of YFeO₃(110), with [11-20] along [001], in 49.4 Å² and 244 atoms; the film is strained by +1.0% and −2.3% in the plane and +0.3% along its normal", "values": {"valence_offset_eV": -3.18, "conduction_offset_eV": 2.78, "work_of_separation_J_per_m2": 2.53, "shortest_distance_across_A": 1.57, "interface_dipole_eV": -0.32, "alignment": "straddling (type I), with the lower conduction edge in YFeO₃ and the higher valence edge in YFeO₃"}, "standard_errors": {"valence_offset_eV": 0.14, "conduction_offset_eV": 0.14, "interface_dipole_eV": 0.14}, "definitions": {"valence_offset_eV": "The film's valence edge less the substrate's.", "conduction_offset_eV": "The film's conduction edge less the substrate's.", "work_of_separation_J_per_m2": "The energy to part the interface into two relaxed slabs, with the film still strained.", "shortest_distance_across_A": "The shortest distance between an atom of the substrate and one of the film.", "interface_dipole_eV": "How far joining raises the film's levels against the substrate's, from where a common vacuum level puts them.", "standard_errors": "Rough allowances for tied endings, a field in a slab, charge in r²SCAN's bands or a semimetal's gap on the k-mesh. They aren't statistical, and leave out the method's own error."}, "search": ["the learned potential PET-MAD, with D3's dispersion, relaxed 64 placings of 4 pairs of endings, and has a work of separation of 2.83 J/m² for this one", "YFeO₃ ends, before relaxing and in one cell of its face, in O₂, YO at 0.6 Å, Fe₂ at 1.3 Å, YO at 2.0 Å (the cut goes through a plane of YO₃, and leaves it partly filled, with O₂)", "BeO(0001)A is made neutral by a partly filled outer plane, and ends, before relaxing and in 4 cells of its face, in O, Be₄ at 1.7 Å, O₄ at 2.2 Å", "the potential has no spin, and was given Ga in place of Fe"], "other_endings": ["in the same DFT with YFeO₃ ending in Y, O₂ at 0.4 Å, O at 0.8 Å, Fe₂ at 1.4 Å (the cut goes through a plane of O₄, and leaves it partly filled, with O₂) and BeO ending in Be₃, O₄ at 0.5 Å, Be₄ at 2.2 Å, O₄ at 2.7 Å, which ranks 0.08 J/m² behind: valence offset −0.67 eV, conduction offset +5.30 eV, dipole +0.93 eV and work of separation 2.04 J/m², with a bare ionisation energy of 5.74 eV for YFeO₃, a bare ionisation energy of 7.34 eV for BeO and Be–O nearest across (its joined cell's furthest atom, of Be, moved 0.50 Å; less sure, for a field in a slab and states deep in a bare slab's gap)", "in the same DFT with YFeO₃ ending in Y, O₂ at 0.4 Å, O at 0.8 Å, Fe₂ at 1.4 Å (the cut goes through a plane of O₄, and leaves it partly filled, with O₂), which ranks 0.37 J/m² behind: valence offset −2.75 eV, conduction offset +3.21 eV, dipole +1.41 eV and work of separation 2.20 J/m², with a bare ionisation energy of 5.74 eV for YFeO₃ and Be–O nearest across (its joined cell's furthest atom, of O, moved 1.58 Å; less sure, for a field in a slab, states deep in a bare slab's gap, a rearranged joined cell and a rearranged bare slab)"], "bonding": "shortest distance across 1.57 Å (Be–O, the film's atom first); contacts within 1.17 times their covalent radii and 0.7 Å of both atoms' shortest: Be–O 8.1 per nm² at 1.57–1.69 Å, O–Fe 4.0 per nm² at 1.91–2.03 Å, O–Y 6.1 per nm² at 2.20–2.41 Å, Be–Y 2.0 per nm² at 2.88 Å", "magnetism": ["bulk YFeO₃ is antiferromagnetic, with 4.0 µB on Fe, which came lowest from 4 collinear starts in VASP's r²SCAN before it was relaxed, by 82 meV for each magnetic atom; longer and non-collinear orders weren't tried, and the real crystal's may differ", "in our DFT code's spheres, which differ from VASP's, its magnetic atoms nearest the interface have 3.7 µB on Fe, against 3.4 to 3.5 µB on Fe at the bare face; inside the slab they have 3.8 µB on Fe", "YFeO₃'s cells are counted as magnetic ones, and its slab's moments needn't cancel", "YFeO₃'s edges leave out spin–orbit coupling", "with spins started as in the bulk, the joined cell has 0.0 µB, and its parts 0.0"], "moments_of_the_structures_atoms_bohr_magnetons": [-0.24, -0.17, -0.01, -0.22, -3.42, -3.51, -0.1, -0.0, -0.08, -0.03, 0.04, 0.02, 0.0, -0.08, 3.73, 3.71, 0.02, -0.0, 0.02, -0.01, 0.02, -0.0, 0.0, -0.02, -3.76, -3.78, -0.01, -0.0, 0.0, 0.01, -0.01, -0.0, -0.0, 0.01, 3.79, 3.79, 0.01, 0.0, 0.0, -0.01, 0.02, 0.0, 0.0, -0.01, -3.79, -3.79, -0.01, -0.0, -0.0, 0.01, -0.01, -0.0, -0.0, 0.01, 3.79, 3.79, 0.01, 0.0, 0.0, -0.01, 0.02, 0.0, 0.0, -0.01, -3.79, -3.79, -0.0, -0.0, -0.02, -0.0, -0.03, 0.01, 0.0, 0.01, 3.78, 3.76, 0.02, 0.0, -0.0, -0.04, -0.04, -0.01, -0.0, -0.02, -3.68, -3.68, 0.02, -0.0, 0.09, 0.06, 0.13, -0.05, 0.0, 0.01, 3.73, 3.66, 0.09, -0.0, 0.12, 0.09, -0.0, 0.0, -0.0, -0.0, -0.0, 0.0, -0.0, 0.0, -0.0, -0.0, -0.0, -0.0, 0.0, 0.0, 0.0, -0.0, -0.0, -0.0, -0.0, 0.0, 0.0, 0.0, 0.0, -0.0, -0.0, -0.0, -0.0, 0.0, 0.0, -0.0, -0.0, -0.0, -0.0, -0.0, -0.0, -0.0, 0.0, -0.0, -0.0, -0.0, -0.0, -0.0, -0.0, 0.0, 0.0, 0.0, 0.0, 0.0, 0.0, 0.0, 0.0, 0.0, -0.0, 0.0, 0.0, 0.0, 0.0, 0.0, 0.0, 0.0, 0.0, -0.0, 0.0, 0.0, 0.0, -0.0, 0.0, 0.0, 0.0, 0.0, 0.0, 0.09, 0.0, -0.0, 0.0, 0.0, -0.0, -0.0, -0.0, 0.0, -0.0, -0.0, 0.0, -0.0, 0.0, 0.0, 0.0, -0.0, -0.0, -0.0, -0.0, 0.0, 0.0, 0.0, 0.0, -0.0, -0.0, -0.0, -0.0, 0.0, 0.0, 0.0, 0.0, -0.0, -0.0, -0.0, -0.0, -0.0, 0.0, 0.0, 0.0, -0.0, -0.0, -0.0, -0.0, 0.0, 0.0, 0.0, 0.0, 0.0, 0.0, 0.0, 0.0, 0.0, 0.0, 0.0, 0.0, 0.0, 0.0, 0.0, 0.0, 0.0, 0.0, 0.0, 0.0, 0.0, 0.0, 0.0, 0.0, 0.0, 0.0, 0.0, 0.0, 0.12], "structure": {"cell_A": [[5.253, 0.0, 0.0], [0.0, 9.408, 0.0], [0.0, 0.0, 56.0]], "symbols": "O O Y O Fe Fe O Y O O O O Y O Fe Fe O Y O O O O Y O Fe Fe O Y O O O O Y O Fe Fe O Y O O O O Y O Fe Fe O Y O O O O Y O Fe Fe O Y O O O O Y O Fe Fe O Y O O O O Y O Fe Fe O Y O O O O Y O Fe Fe O Y O O O O Y O Fe Fe O Y O O O O O Be Be Be Be O O O O Be Be Be Be O O O O Be Be Be Be O O O O Be Be Be Be O O O O Be Be Be Be O O O O Be Be Be Be O O O O Be Be Be Be O O O O Be Be Be Be O O O O Be Be Be Be O O O O Be Be Be Be O O O O Be Be Be Be O O O O Be Be Be Be O O O O Be Be Be Be O O O O Be Be Be Be O O O O Be Be Be Be O O O O Be Be Be Be O O O O Be Be Be Be O O O O Be Be Be Be O", "substrate_atoms": 100, "positions_from_the_learned_potential_A": [[0.54, 9.02, 6.99], [3.39, 1.25, 7.4], [2.55, 8.66, 7.47], [3.7, 6.58, 7.55], [2.51, 5.6, 8.48], [5.03, 0.72, 8.2], [1.21, 4.36, 8.67], [2.59, 2.5, 9.03], [1.83, 7.23, 9.22], [4.13, 8.87, 9.41], [1.54, 0.53, 9.41], [4.78, 2.26, 9.44], [4.96, 6.83, 9.5], [3.69, 4.8, 9.78], [0.09, 3.87, 10.39], [2.53, 8.58, 10.49], [1.64, 2.9, 11.09], [0.08, 0.93, 11.25], [0.58, 5.53, 11.3], [3.62, 7.2, 11.52], [1.0, 8.29, 11.65], [3.18, 0.58, 11.72], [2.74, 5.14, 11.87], [4.25, 3.19, 12.02], [2.63, 2.21, 12.66], [0.0, 6.91, 12.66], [1.01, 1.22, 13.28], [2.53, 8.67, 13.47], [2.05, 3.86, 13.61], [4.24, 5.56, 13.77], [1.62, 6.61, 13.79], [4.67, 8.31, 13.96], [5.15, 3.5, 14.1], [3.64, 1.55, 14.28], [0.0, 0.55, 14.91], [2.63, 5.26, 14.91], [1.62, 8.96, 15.53], [0.1, 7.01, 15.71], [0.58, 2.2, 15.86], [3.64, 3.9, 16.02], [1.01, 4.95, 16.04], [3.21, 6.65, 16.2], [2.73, 1.84, 16.35], [4.24, 9.29, 16.53], [2.63, 8.3, 17.15], [0.0, 3.6, 17.15], [1.01, 7.3, 17.78], [2.53, 5.35, 17.96], [2.05, 0.54, 18.1], [4.24, 2.24, 18.27], [1.62, 3.29, 18.29], [4.67, 4.99, 18.45], [5.15, 0.18, 18.59], [3.64, 7.63, 18.78], [0.0, 6.64, 19.4], [2.63, 1.94, 19.4], [1.62, 5.64, 20.03], [0.1, 3.69, 20.21], [0.58, 8.29, 20.35], [3.64, 0.58, 20.52], [1.01, 1.63, 20.54], [3.21, 3.33, 20.7], [2.73, 7.93, 20.84], [4.24, 5.97, 21.03], [2.63, 4.98, 21.65], [0.0, 0.28, 21.65], [1.01, 3.99, 22.27], [2.53, 2.03, 22.46], [2.05, 6.63, 22.6], [4.24, 8.33, 22.76], [1.62, 9.38, 22.78], [4.67, 1.67, 22.95], [5.15, 6.27, 23.09], [3.64, 4.31, 23.27], [5.24, 3.32, 23.92], [2.62, 8.03, 23.94], [1.59, 2.37, 24.52], [0.05, 0.33, 24.75], [0.58, 4.97, 24.88], [3.67, 6.64, 24.86], [0.97, 7.7, 24.9], [3.11, 0.02, 25.19], [2.76, 4.66, 25.29], [4.2, 2.72, 25.48], [2.59, 1.72, 26.08], [5.24, 6.47, 26.01], [0.95, 0.81, 26.82], [2.46, 8.47, 27.39], [2.04, 3.41, 27.1], [4.19, 5.09, 27.25], [1.58, 6.29, 27.34], [4.65, 7.86, 27.15], [5.16, 2.96, 27.61], [3.55, 1.11, 27.6], [4.99, 0.14, 28.41], [2.4, 4.86, 28.26], [1.1, 8.48, 29.26], [5.09, 6.55, 28.91], [0.88, 4.45, 29.4], [3.35, 5.4, 29.78], [1.1, 7.19, 49.0], [5.03, 0.13, 49.0], [3.71, 7.19, 49.01], [5.03, 6.67, 48.47], [0.87, 8.6, 48.48], [2.4, 6.39, 48.59], [3.94, 8.6, 48.48], [5.03, 6.36, 46.9], [1.1, 8.73, 46.9], [2.4, 6.37, 46.85], [3.7, 8.74, 46.9], [2.4, 0.12, 46.34], [1.11, 7.16, 46.34], [5.03, 0.15, 46.34], [3.69, 7.16, 46.34], [2.4, 0.13, 44.71], [1.09, 7.18, 44.71], [5.03, 0.13, 44.71], [3.71, 7.18, 44.71], [5.03, 6.38, 44.17], [1.09, 8.74, 44.17], [2.4, 6.38, 44.17], [3.71, 8.74, 44.17], [5.03, 6.37, 42.52], [1.09, 8.73, 42.52], [2.4, 6.37, 42.52], [3.72, 8.73, 42.52], [2.4, 0.12, 41.98], [1.09, 7.17, 41.98], [5.03, 0.12, 41.98], [3.71, 7.17, 41.98], [2.4, 0.13, 40.33], [1.09, 7.18, 40.33], [5.03, 0.13, 40.33], [3.71, 7.18, 40.33], [5.03, 6.38, 39.79], [1.09, 8.74, 39.79], [2.4, 6.38, 39.79], [3.71, 8.74, 39.79], [5.03, 6.37, 38.14], [1.09, 8.73, 38.14], [2.4, 6.37, 38.14], [3.72, 8.73, 38.14], [2.4, 0.12, 37.6], [1.09, 7.17, 37.6], [5.03, 0.12, 37.6], [3.71, 7.17, 37.6], [2.4, 0.13, 35.95], [1.09, 7.18, 35.95], [5.03, 0.13, 35.95], [3.71, 7.18, 35.95], [5.03, 6.38, 35.41], [1.09, 8.74, 35.41], [2.4, 6.38, 35.41], [3.71, 8.74, 35.41], [5.05, 6.38, 33.67], [1.1, 8.73, 33.73], [2.41, 6.38, 33.79], [3.71, 8.75, 33.75], [2.4, 0.12, 33.18], [1.18, 7.22, 33.23], [5.03, 0.12, 33.14], [3.67, 7.22, 33.28], [2.4, 0.15, 31.49], [1.14, 7.11, 31.48], [5.04, 0.11, 31.5], [3.72, 7.16, 31.66], [5.05, 6.36, 31.8], [1.11, 8.73, 30.83], [2.55, 6.22, 31.05], [3.72, 8.71, 30.92], [3.74, 8.39, 29.4], [3.72, 2.49, 49.0], [2.4, 4.83, 49.0], [1.08, 2.49, 49.01], [2.4, 1.97, 48.47], [3.49, 3.9, 48.48], [5.03, 1.68, 48.59], [1.31, 3.9, 48.48], [2.4, 1.66, 46.9], [3.73, 4.03, 46.9], [5.03, 1.67, 46.85], [1.08, 4.03, 46.9], [5.03, 4.82, 46.34], [3.74, 2.45, 46.34], [2.4, 4.85, 46.34], [1.06, 2.45, 46.34], [5.03, 4.83, 44.71], [3.71, 2.48, 44.71], [2.4, 4.83, 44.71], [1.09, 2.48, 44.71], [2.4, 1.68, 44.17], [3.71, 4.03, 44.17], [5.03, 1.68, 44.17], [1.09, 4.03, 44.17], [2.4, 1.67, 42.52], [3.72, 4.02, 42.52], [5.03, 1.67, 42.52], [1.09, 4.02, 42.52], [5.03, 4.82, 41.98], [3.71, 2.47, 41.98], [2.4, 4.82, 41.98], [1.09, 2.47, 41.98], [5.03, 4.83, 40.33], [3.71, 2.48, 40.33], [2.4, 4.83, 40.33], [1.09, 2.48, 40.33], [2.4, 1.68, 39.79], [3.71, 4.03, 39.79], [5.03, 1.68, 39.79], [1.09, 4.03, 39.79], [2.4, 1.67, 38.14], [3.72, 4.02, 38.14], [5.03, 1.67, 38.14], [1.09, 4.02, 38.14], [5.03, 4.82, 37.6], [3.71, 2.47, 37.6], [2.4, 4.82, 37.6], [1.09, 2.47, 37.6], [5.03, 4.83, 35.95], [3.71, 2.48, 35.95], [2.4, 4.83, 35.95], [1.09, 2.48, 35.95], [2.4, 1.68, 35.41], [3.71, 4.03, 35.41], [5.03, 1.68, 35.41], [1.09, 4.03, 35.41], [2.4, 1.67, 33.7], [3.7, 4.0, 33.79], [5.02, 1.67, 33.72], [1.07, 3.99, 33.81], [5.02, 4.73, 33.29], [3.72, 2.48, 33.18], [2.36, 4.79, 33.29], [1.07, 2.47, 33.2], [4.98, 4.81, 31.68], [3.7, 2.55, 31.43], [2.3, 4.79, 31.74], [1.08, 2.52, 31.56], [2.39, 1.71, 31.26], [3.63, 4.23, 31.05], [5.07, 1.7, 30.89], [1.02, 4.09, 30.96], [0.06, 1.7, 29.39]], "relaxed_positions_A": [[0.54, 9.02, 6.99], [3.39, 1.25, 7.4], [2.55, 8.66, 7.47], [3.7, 6.58, 7.55], [2.51, 5.6, 8.48], [5.03, 0.72, 8.2], [1.21, 4.36, 8.67], [2.59, 2.5, 9.03], [1.83, 7.23, 9.22], [4.13, 8.87, 9.41], [1.54, 0.53, 9.41], [4.78, 2.26, 9.44], [4.96, 6.83, 9.5], [3.69, 4.8, 9.78], [0.09, 3.87, 10.39], [2.53, 8.58, 10.49], [1.64, 2.9, 11.09], [0.08, 0.93, 11.25], [0.58, 5.53, 11.3], [3.62, 7.2, 11.52], [1.0, 8.29, 11.65], [3.18, 0.58, 11.72], [2.74, 5.14, 11.87], [4.25, 3.19, 12.02], [2.63, 2.21, 12.66], [0.0, 6.91, 12.66], [1.01, 1.22, 13.28], [2.53, 8.67, 13.47], [2.05, 3.86, 13.61], [4.24, 5.56, 13.77], [1.62, 6.61, 13.79], [4.67, 8.31, 13.96], [5.15, 3.5, 14.1], [3.64, 1.55, 14.28], [0.0, 0.55, 14.91], [2.63, 5.26, 14.91], [1.62, 8.96, 15.53], [0.1, 7.01, 15.71], [0.58, 2.2, 15.86], [3.64, 3.9, 16.02], [1.01, 4.95, 16.04], [3.21, 6.65, 16.2], [2.73, 1.84, 16.35], [4.24, 9.29, 16.53], [2.63, 8.3, 17.15], [0.0, 3.6, 17.15], [1.01, 7.3, 17.78], [2.53, 5.35, 17.96], [2.05, 0.54, 18.1], [4.24, 2.24, 18.27], [1.62, 3.29, 18.29], [4.67, 4.99, 18.45], [5.15, 0.18, 18.59], [3.64, 7.63, 18.78], [0.0, 6.64, 19.4], [2.63, 1.94, 19.4], [1.62, 5.64, 20.03], [0.1, 3.69, 20.21], [0.58, 8.29, 20.35], [3.64, 0.58, 20.52], [1.01, 1.63, 20.54], [3.21, 3.33, 20.7], [2.73, 7.93, 20.84], [4.24, 5.97, 21.03], [2.63, 4.98, 21.65], [0.0, 0.28, 21.65], [1.01, 3.99, 22.27], [2.53, 2.03, 22.46], [2.05, 6.63, 22.6], [4.24, 8.33, 22.76], [1.62, 9.38, 22.78], [4.67, 1.67, 22.95], [5.15, 6.27, 23.09], [3.64, 4.31, 23.27], [5.26, 3.32, 23.89], [2.62, 8.03, 23.94], [1.6, 2.34, 24.52], [0.05, 0.36, 24.73], [0.6, 4.98, 24.88], [3.66, 6.62, 24.88], [0.96, 7.73, 24.92], [3.13, 0.01, 25.24], [2.75, 4.63, 25.27], [4.22, 2.71, 25.52], [2.61, 1.7, 26.1], [5.24, 6.49, 26.0], [0.91, 0.78, 26.83], [2.44, 8.46, 27.41], [2.01, 3.41, 27.1], [4.18, 5.06, 27.29], [1.59, 6.29, 27.36], [4.63, 7.86, 27.18], [5.17, 2.96, 27.61], [3.51, 1.11, 27.68], [4.98, 0.15, 28.4], [2.42, 4.85, 28.26], [1.11, 8.43, 29.31], [5.08, 6.54, 28.89], [0.89, 4.47, 29.46], [3.39, 5.4, 29.87], [1.1, 7.19, 49.05], [5.03, 0.13, 49.05], [3.71, 7.19, 49.05], [5.03, 6.67, 48.52], [0.87, 8.6, 48.53], [2.4, 6.38, 48.64], [3.94, 8.6, 48.53], [5.03, 6.36, 46.95], [1.1, 8.73, 46.95], [2.4, 6.37, 46.9], [3.7, 8.73, 46.95], [2.4, 0.11, 46.39], [1.11, 7.15, 46.38], [5.03, 0.14, 46.39], [3.69, 7.15, 46.38], [2.4, 0.12, 44.75], [1.09, 7.18, 44.75], [5.03, 0.12, 44.75], [3.71, 7.18, 44.75], [5.03, 6.38, 44.21], [1.09, 8.73, 44.21], [2.4, 6.38, 44.21], [3.72, 8.73, 44.21], [5.03, 6.37, 42.56], [1.09, 8.72, 42.56], [2.4, 6.37, 42.56], [3.72, 8.72, 42.56], [2.4, 0.11, 42.02], [1.09, 7.17, 42.02], [5.03, 0.11, 42.02], [3.72, 7.17, 42.02], [2.4, 0.12, 40.37], [1.09, 7.18, 40.37], [5.03, 0.12, 40.37], [3.71, 7.18, 40.37], [5.03, 6.38, 39.83], [1.09, 8.73, 39.83], [2.4, 6.38, 39.83], [3.72, 8.73, 39.83], [5.03, 6.37, 38.18], [1.09, 8.72, 38.18], [2.4, 6.37, 38.18], [3.72, 8.72, 38.18], [2.4, 0.11, 37.64], [1.09, 7.17, 37.64], [5.03, 0.11, 37.64], [3.72, 7.17, 37.64], [2.4, 0.12, 35.99], [1.09, 7.18, 35.99], [5.03, 0.12, 35.99], [3.71, 7.18, 35.99], [5.03, 6.38, 35.45], [1.09, 8.73, 35.45], [2.4, 6.38, 35.45], [3.72, 8.73, 35.45], [5.05, 6.38, 33.77], [1.1, 8.73, 33.78], [2.41, 6.38, 33.85], [3.72, 8.75, 33.81], [2.41, 0.11, 33.2], [1.17, 7.2, 33.26], [5.03, 0.12, 33.17], [3.68, 7.21, 33.32], [2.41, 0.14, 31.53], [1.14, 7.1, 31.56], [5.04, 0.1, 31.54], [3.72, 7.16, 31.73], [5.05, 6.36, 31.77], [1.11, 8.71, 30.85], [2.56, 6.21, 31.08], [3.72, 8.7, 30.94], [3.73, 8.34, 29.45], [3.72, 2.48, 49.05], [2.4, 4.83, 49.05], [1.08, 2.48, 49.05], [2.4, 1.97, 48.52], [3.49, 3.89, 48.53], [5.03, 1.68, 48.64], [1.31, 3.9, 48.53], [2.4, 1.65, 46.95], [3.73, 4.03, 46.95], [5.03, 1.67, 46.9], [1.08, 4.03, 46.95], [5.03, 4.82, 46.39], [3.74, 2.45, 46.38], [2.4, 4.85, 46.39], [1.06, 2.45, 46.38], [5.03, 4.83, 44.75], [3.71, 2.48, 44.75], [2.4, 4.83, 44.75], [1.09, 2.48, 44.75], [2.4, 1.68, 44.21], [3.72, 4.03, 44.21], [5.03, 1.68, 44.21], [1.09, 4.03, 44.21], [2.4, 1.67, 42.56], [3.72, 4.02, 42.56], [5.03, 1.67, 42.56], [1.09, 4.02, 42.56], [5.03, 4.82, 42.02], [3.72, 2.47, 42.02], [2.4, 4.82, 42.02], [1.09, 2.47, 42.02], [5.03, 4.83, 40.37], [3.71, 2.48, 40.37], [2.4, 4.83, 40.37], [1.09, 2.48, 40.37], [2.4, 1.68, 39.83], [3.72, 4.03, 39.83], [5.03, 1.68, 39.83], [1.09, 4.03, 39.83], [2.4, 1.67, 38.18], [3.72, 4.02, 38.18], [5.03, 1.67, 38.18], [1.09, 4.02, 38.18], [5.03, 4.82, 37.64], [3.72, 2.47, 37.64], [2.4, 4.82, 37.64], [1.09, 2.47, 37.64], [5.03, 4.83, 35.99], [3.71, 2.48, 35.99], [2.4, 4.83, 35.99], [1.09, 2.48, 35.99], [2.4, 1.68, 35.45], [3.72, 4.03, 35.45], [5.03, 1.68, 35.45], [1.09, 4.03, 35.45], [2.4, 1.67, 33.76], [3.7, 4.0, 33.85], [5.02, 1.67, 33.77], [1.07, 3.99, 33.87], [5.02, 4.74, 33.34], [3.72, 2.48, 33.2], [2.37, 4.79, 33.33], [1.07, 2.47, 33.24], [4.99, 4.81, 31.76], [3.69, 2.54, 31.47], [2.31, 4.78, 31.79], [1.09, 2.51, 31.61], [2.38, 1.71, 31.26], [3.64, 4.24, 31.07], [5.07, 1.7, 30.92], [1.02, 4.09, 30.99], [0.08, 1.72, 29.42]], "largest_force_eV_per_A": 0.032}, "notes_on_the_results": {"warnings": ["The slab of YFeO₃ carries a field, by which its levels are put 0.24 eV higher at the interface than in its middle. The values are less sure for that.", "YFeO₃'s bare levels, and so the dipole, are those of its partly filled plane, and may be far from a real surface's. So may the line-up, where the crystals hardly bond.", "The slab of BeO carries a field, by which its levels are put 0.92 eV higher at the interface than in its middle. The values are less sure for that.", "Alone, the slab of BeO has states deep in its gap, as a face that isn't fully reconstructed does. Its bare levels, the dipole and the work may therefore be far from a real surface's, and so may the line-up where the crystals hardly bond.", "The joined cell has rearranged, moving an atom of O in BeO by 2.5 Å, and another search could end elsewhere.", "Alone, the slab of BeO has rearranged, moving an atom of O by 1.6 Å. Its bare levels are that slab's, and the work is measured against it."]}, "run_times": ["structure search with the learned potential PET-MAD and D3 (244 atoms): 1,044 s on 16 vCPUs (AMD EPYC).", "r²SCAN+rVV10 potentials and edges of a bulk crystal in our DFT code, 2 runs (4 to 20 atoms): 3 to 20 s each on 16 vCPUs (AMD EPYC, Intel Xeon).", "HSE06 band edges of a bulk crystal in our DFT code, 2 runs (4 to 20 atoms): 4 to 21 s each on 16 vCPUs (AMD EPYC).", "r²SCAN+rVV10 relaxation of a slab in our DFT code, 7 runs (100 to 244 atoms): 98 to 4,379 s each on 16 vCPUs (AMD EPYC, Intel Xeon).", "r²SCAN+rVV10 single point of a slab in our DFT code, 7 runs (100 to 244 atoms): 49 to 462 s each on 16 vCPUs (Intel Xeon)."]}